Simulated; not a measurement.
{"material": "I-42m Zr₃GeO₈(001) on P4₃2₁2 ZnP₂(001)", "family": "junctions of semiconductors and insulators", "design": {"substrate": "ZnP2", "film": "Zr3GeO8", "fit": 1}, "method": "One abrupt interface between two stoichiometric slabs in vacuum, at 0 K, with the film strained to the substrate. Indices are on the axes of each space group's standard setting. Each crystal was relaxed beforehand in r²SCAN+rVV10 in VASP. The learned potential PET-MAD ranked its faces and endings, and with D3 chose the arrangement, and but for magnetic metals and some other magnets set the film's thinning and inner displacements and each slab's far face, which DFT holds as they are. r²SCAN+rVV10 in our DFT code (PAW, 480 eV, dipole correction) relaxed up to 6 Å on each side of the interface, and the same atoms of each slab alone, for up to three pairs of endings. The values are those of the pair with the highest work of separation less the cost of its two cuts, which is the potential's less what the bare slabs gain in DFT. Band edges are those of the unstrained bulk crystals in HSE06, plus any spin–orbit shift from r²SCAN in VASP, lined up by the atoms' potentials in each slab's middle, and followed to the interface along any field there.", "check_against_measurements": {"summary": "The valence offsets were compared with published measurements on 103 pairs, whatever face was measured, and the conduction offsets on 40, many of them derived from measured gaps. They were 0.91 and 0.93 eV off (root mean square). Half of the valence offsets were within 0.38 eV, but 19 missed by over 1 eV, and the worst by 3.9 eV. Sorted afterwards, those with a face that is said to be made neutral by a partly filled plane, or with a warning of a field, did no better than predicting no change, and those with a gap of over 6 eV were about 1.2 eV off. The work and the dipole are unchecked. About a fifth of the library was added after this comparison: most of its magnets, ordered alloys and semimetals, every crystal of over 24 atoms, and those with Pr, Nd or a noble gas.", "properties": {"valence offset": {"bar": "missed, with a mean error in a change of 0.92 eV, against a bar of 0.35 and 1.76 for predicting no change", "least_change_taken_as_resolved": "0.95 eV"}, "conduction offset": {"bar": "missed, with a mean error in a change of 0.70 eV, against a bar of 0.35 and 1.42 for predicting no change", "least_change_taken_as_resolved": "0.95 eV"}}}, "known_limit": "Our DFT code often warns that a k-mesh, which is shifted off Γ, lacks the crystal's symmetry. For 107 bulk crystals with that warning, the HSE06 gaps were within 0.1 eV of VASP's. Its effect on the slabs is untested.", "warnings": ["Nothing tests how far the two crystals would react in time, or whether this interface could be grown. Other faces, endings or oxygen contents can give very different values."], "substrate": {"formula": "ZnP2", "space_group": "P4_32_12", "lattice_lengths_A": [5.037, 5.037, 18.366], "face": "(001)", "cells_in_the_ending": 1, "outer_planes_before_relaxing": "ZnP, P₂ at 1.4 Å, ZnP at 2.7 Å", "on_the_relaxed_bare_face": "each element's outermost atom lies at a depth of 0.0 Å for P and 0.4 Å for Zn", "hse06_gap_eV": 2.12, "r2scan_rvv10_gap_without_spin_orbit_coupling_eV": 1.59, "spin_orbit_coupling_included": true, "bare_ionisation_energy_eV": 5.39, "bare_electron_affinity_eV": 3.27}, "film": {"formula": "Zr3GeO8", "space_group": "I-42m", "lattice_lengths_A": [5.009, 5.009, 10.454], "face": "(001)", "cells_in_the_ending": 1, "outer_planes_before_relaxing": "O₂, ZrGe at 0.9 Å, O₂ at 1.9 Å, O₂ at 2.6 Å", "on_the_relaxed_bare_face": "each element's outermost atom lies at a depth of 0.0 Å for O, 0.7 Å for Ge and 0.9 Å for Zr", "note": "The lattice lengths are the unstrained crystal's, and the bare levels the strained film's.", "hse06_gap_eV": 5.72, "r2scan_rvv10_gap_without_spin_orbit_coupling_eV": 4.58, "spin_orbit_coupling_included": true, "bare_ionisation_energy_eV": 8.65, "bare_electron_affinity_eV": 2.93}, "fit": "1 cell of Zr₃GeO₈(001) on 1 of ZnP₂(001), with [010] along [100], in 25.4 Å² and 72 atoms; the film is strained by +0.5% and +0.5% in the plane and −0.2% along its normal", "values": {"valence_offset_eV": -3.29, "conduction_offset_eV": 0.3, "work_of_separation_J_per_m2": 0.85, "shortest_distance_across_A": 2.09, "interface_dipole_eV": -0.03, "alignment": "straddling (type I), with the lower conduction edge in ZnP₂ and the higher valence edge in ZnP₂"}, "standard_errors": {}, "definitions": {"valence_offset_eV": "The film's valence edge less the substrate's.", "conduction_offset_eV": "The film's conduction edge less the substrate's.", "work_of_separation_J_per_m2": "The energy to part the interface into two relaxed slabs, with the film still strained.", "shortest_distance_across_A": "The shortest distance between an atom of the substrate and one of the film.", "interface_dipole_eV": "How far joining raises the film's levels against the substrate's, from where a common vacuum level puts them."}, "search": ["the learned potential PET-MAD, with D3's dispersion, relaxed 64 placings of 2 pairs of endings, and has a work of separation of 1.04 J/m² for this one", "ZnP₂ ends, before relaxing and in one cell of its face, in ZnP, P₂ at 1.4 Å, ZnP at 2.7 Å", "Zr₃GeO₈ ends, before relaxing and in one cell of its face, in O₂, ZrGe at 0.9 Å, O₂ at 1.9 Å, O₂ at 2.6 Å"], "other_endings": ["in the same DFT with Zr₃GeO₈ ending in O₂, Zr₂ at 1.0 Å, O₂ at 1.9 Å, O₂ at 2.6 Å, which ranks 0.07 J/m² behind: valence offset −3.16 eV, conduction offset +0.43 eV, dipole +0.26 eV and work of separation 0.78 J/m², with a bare ionisation energy of 8.81 eV for Zr₃GeO₈ and O–Zn nearest across (its joined cell's furthest atom, of O, moved 0.42 Å)"], "bonding": "shortest distance across 2.09 Å (O–Zn, the film's atom first); contacts within 1.17 times their covalent radii and 0.7 Å of both atoms' shortest: O–Zn 3.9 per nm² at 2.09 Å, Zr–P 3.9 per nm² at 2.86 Å", "structure": {"cell_A": [[5.037, 0.0, 0.0], [0.0, 5.037, 0.0], [0.0, 0.0, 51.84]], "symbols": "Zn P P P P Zn Zn P P P P Zn Zn P P P P Zn Zn P P P P Zn O O Zr Zr O O O O Zr Ge O O O O Zr Zr O O O O Zr Ge O O O O Zr Zr O O O O Zr Ge O O O O Zr Zr O O O O Zr Ge O O", "substrate_atoms": 24, "positions_from_the_learned_potential_A": [[2.03, 4.4, 7.13], [3.63, 1.01, 6.72], [2.63, 2.39, 8.07], [0.03, 0.04, 8.12], [0.97, 1.59, 9.31], [4.34, 3.27, 9.46], [1.74, 0.68, 11.31], [3.43, 4.04, 11.47], [5.0, 4.94, 12.66], [2.56, 2.42, 12.7], [4.12, 1.52, 13.89], [0.77, 3.2, 14.04], [3.2, 0.77, 15.9], [1.52, 4.12, 16.06], [2.42, 2.56, 17.25], [4.94, 5.0, 17.29], [4.05, 3.43, 18.48], [0.68, 1.73, 18.64], [3.31, 4.36, 20.5], [1.56, 0.94, 20.63], [0.03, 0.09, 21.93], [2.41, 2.62, 21.76], [1.01, 3.5, 23.12], [4.2, 2.01, 23.09], [2.97, 5.02, 45.12], [0.62, 2.67, 45.12], [1.79, 1.33, 44.16], [4.31, 3.85, 44.17], [0.28, 0.32, 43.28], [3.31, 2.34, 43.28], [2.87, 4.93, 42.46], [0.72, 2.76, 42.46], [4.31, 1.33, 41.57], [1.79, 3.84, 41.55], [2.88, 2.77, 40.64], [0.71, 4.92, 40.64], [0.26, 2.31, 39.9], [3.32, 0.34, 39.9], [4.31, 3.84, 38.95], [1.79, 1.33, 38.95], [2.78, 2.85, 38.0], [0.81, 4.83, 38.0], [0.34, 2.41, 37.28], [3.26, 0.24, 37.28], [1.79, 3.84, 36.34], [4.31, 1.33, 36.34], [0.36, 0.27, 35.41], [3.23, 2.38, 35.41], [2.78, 4.83, 34.68], [0.81, 2.86, 34.68], [1.79, 1.33, 33.73], [4.31, 3.84, 33.73], [0.26, 0.34, 32.79], [3.33, 2.31, 32.79], [2.85, 4.92, 32.06], [0.74, 2.76, 32.06], [4.31, 1.33, 31.12], [1.79, 3.84, 31.13], [2.86, 2.79, 30.15], [0.72, 4.92, 30.19], [0.26, 2.31, 29.44], [3.34, 0.35, 29.42], [4.3, 3.83, 28.52], [1.79, 1.33, 28.54], [2.85, 2.76, 27.51], [0.85, 4.8, 27.62], [0.43, 2.42, 26.76], [3.26, 0.12, 26.7], [1.78, 3.84, 25.92], [4.38, 1.28, 25.92], [0.5, 0.22, 25.12], [3.35, 2.29, 24.9]], "relaxed_positions_A": [[2.03, 4.4, 7.13], [3.63, 1.01, 6.72], [2.63, 2.39, 8.07], [0.03, 0.04, 8.12], [0.97, 1.59, 9.31], [4.34, 3.27, 9.46], [1.74, 0.68, 11.31], [3.43, 4.04, 11.47], [5.0, 4.94, 12.66], [2.56, 2.42, 12.7], [4.12, 1.52, 13.89], [0.77, 3.2, 14.04], [3.2, 0.77, 15.9], [1.52, 4.12, 16.06], [2.42, 2.56, 17.25], [4.94, 5.0, 17.29], [4.04, 3.43, 18.49], [0.68, 1.74, 18.64], [3.32, 4.38, 20.5], [1.56, 0.96, 20.65], [0.05, 0.08, 21.96], [2.44, 2.62, 21.78], [1.06, 3.52, 23.15], [4.23, 2.01, 23.09], [2.96, 5.0, 45.11], [0.61, 2.65, 45.11], [1.79, 1.31, 44.16], [4.31, 3.83, 44.16], [0.28, 0.3, 43.28], [3.3, 2.32, 43.28], [2.86, 4.91, 42.45], [0.71, 2.74, 42.45], [4.31, 1.31, 41.57], [1.79, 3.83, 41.54], [2.87, 2.75, 40.63], [0.7, 4.9, 40.63], [0.26, 2.29, 39.89], [3.32, 0.32, 39.89], [4.31, 3.82, 38.94], [1.79, 1.31, 38.94], [2.77, 2.84, 38.0], [0.81, 4.81, 38.0], [0.33, 2.39, 37.27], [3.25, 0.22, 37.27], [1.79, 3.82, 36.34], [4.31, 1.31, 36.34], [0.35, 0.25, 35.4], [3.22, 2.36, 35.4], [2.77, 4.81, 34.68], [0.8, 2.84, 34.68], [1.79, 1.31, 33.73], [4.31, 3.82, 33.73], [0.26, 0.32, 32.78], [3.33, 2.29, 32.78], [2.85, 4.91, 32.06], [0.73, 2.74, 32.06], [4.31, 1.31, 31.12], [1.79, 3.82, 31.12], [2.86, 2.76, 30.18], [0.71, 4.9, 30.21], [0.26, 2.29, 29.45], [3.33, 0.33, 29.43], [4.3, 3.82, 28.51], [1.79, 1.31, 28.52], [2.84, 2.76, 27.54], [0.84, 4.78, 27.64], [0.41, 2.41, 26.79], [3.24, 0.14, 26.74], [1.78, 3.82, 25.9], [4.35, 1.28, 25.92], [0.47, 0.21, 25.15], [3.32, 2.33, 24.95]], "largest_force_eV_per_A": 0.061}, "run_times": ["structure search with the learned potential PET-MAD and D3 (72 atoms): 222 s on 16 vCPUs (AMD EPYC).", "r²SCAN+rVV10 potentials and edges of a bulk crystal in our DFT code, 2 runs (12 to 24 atoms): 7 to 9 s each on 16 vCPUs (AMD EPYC, Intel Xeon).", "HSE06 band edges of a bulk crystal in our DFT code (24 atoms): 18 s on 60 vCPUs (AMD EPYC).", "HSE06 band edges of a bulk crystal in our DFT code (12 atoms): 13 s on 16 vCPUs (AMD EPYC).", "r²SCAN+rVV10 relaxation of a slab in our DFT code, 5 runs (24 to 72 atoms): 27 to 226 s each on 16 vCPUs (AMD EPYC).", "r²SCAN+rVV10 single point of a slab in our DFT code, 5 runs (24 to 72 atoms): 12 to 48 s each on 16 vCPUs (AMD EPYC)."]}